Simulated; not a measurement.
{"material": "Pnma NiSi(001) on P2₁/c La₂SiO₅(10-1)", "family": "metals on semiconductors and insulators", "design": {"substrate": "La2SiO5", "film": "NiSi", "fit": 1}, "method": "One abrupt interface between two stoichiometric slabs in vacuum, at 0 K, with the film strained to the substrate. Indices are on the axes of each space group's standard setting. Each crystal was relaxed beforehand in r²SCAN+rVV10 in VASP. The learned potential PET-MAD ranked its faces and endings, and with D3 chose the arrangement, and but for magnetic metals and some other magnets set the film's thinning and inner displacements and each slab's far face, which DFT holds as they are. r²SCAN+rVV10 in our DFT code (PAW, 480 eV, dipole correction) relaxed up to 6 Å on each side of the interface, and the same atoms of each slab alone, for up to three pairs of endings. The values are those of the pair with the highest work of separation less the cost of its two cuts, which is the potential's less what the bare slabs gain in DFT. Band edges are those of the unstrained bulk crystals in HSE06, plus any spin–orbit shift from r²SCAN in VASP, lined up by the atoms' potentials in each slab's middle, and followed to the interface along any field there.", "check_against_measurements": {"summary": "The barriers were compared with published measurements on 249 pairs, whatever face was measured and with a pair's two barriers related by its measured gap, and were 0.45 eV off for electrons and 0.53 for holes (root mean square), with the largest misses on wide gaps. Their differences between two substrates under one metal beat predicting none, though for electrons only narrowly without the gaps of over 5 eV, but those between two metals on one substrate didn't: they were 0.44 eV off against 0.38, though 70% of those measured at 0.2 eV or more had the right sign. The works were compared with those of 62 pairs, mostly from liquid drops on ceramics or glass and then raised by 28% (the median by which the solid metals' calculated surface energies exceed their liquids' measured surface tensions), and were 0.76 J/m² too high on average, most of all on nitrides, SiC and diamond, and their differences were worse than predicting none (1.04 against 0.54 J/m²). The dipole is unchecked. Where two metals' barriers were calculated to differ by 0.65 eV or more, the measured difference was typically a third of that, so a ranking of metals is the calculation's, and may not hold in real contacts. The 25 electron barriers that were calculated at 0.6 eV or less, with 1.5 eV or more for holes, were 0.5 eV too low on average. About a fifth of the library was added after this comparison: most of its magnets, ordered alloys and semimetals, every crystal of over 24 atoms, and those with Pr, Nd or a noble gas. Eleven electron barriers with those metals, seven of them Cr's, were then 0.77 eV off, or 0.43 without Cr on BN, which was 2.2 eV too low. Three more were stopped unfinished.", "properties": {"electron barrier": {"bar": "missed, with an error in a change of substrate of 0.63 eV, against a bar of 0.40 and 1.31 for predicting no change", "least_change_taken_as_resolved": "0.65 eV"}, "hole barrier": {"bar": "missed, with an error in a change of substrate of 0.80 eV, against a bar of 0.40 and 1.71 for predicting no change", "least_change_taken_as_resolved": "0.8 eV"}}, "failed": {"a barrier's change between two metals on one substrate": "an error of 0.44 eV, against a bar of 0.40 and 0.38 for predicting no change", "work of separation": "an error in a change of 1.04 J/m², against a bar of 0.45 and 0.54 for predicting no change"}}, "known_limit": "Against measurements of liquid metals on crystals with a gap, this method's works of separation did worse than predicting no change. They are those of ideal, clean faces, and can be many times the measured ones, above all on diamond, SiC and nitrides.", "warnings": ["Only those faces of La₂SiO₅ that have small cells were tried, so it may have one of lower energy.", "Nothing tests how far the two crystals would react in time, or whether this interface could be grown. Other faces, endings or oxygen contents can give very different values."], "caution": "Some of these results are doubtful; see the notes after them.", "substrate": {"formula": "La2SiO5", "space_group": "P2_1/c", "lattice_lengths_A": [9.279, 7.502, 7.012], "face": "(10-1)", "cells_in_the_ending": 1, "outer_planes_before_relaxing": "O₂, O₃ at 0.4 Å, La₂Si at 1.0 Å, La₂Si at 1.3 Å", "on_the_relaxed_bare_face": "each element's outermost atom lies at a depth of 0.0 Å for O, 0.9 Å for La and 1.0 Å for Si", "hse06_gap_eV": 6.24, "r2scan_rvv10_gap_without_spin_orbit_coupling_eV": 5.07, "spin_orbit_coupling_included": true, "bare_ionisation_energy_eV": 6.97, "bare_electron_affinity_eV": 0.72}, "film": {"formula": "NiSi", "space_group": "Pnma", "lattice_lengths_A": [5.109, 3.329, 5.567], "face": "(001)", "cells_in_the_ending": 1, "outer_planes_before_relaxing": "Si, Ni at 0.6 Å, Ni at 1.3 Å, Si at 1.9 Å", "on_the_relaxed_bare_face": "each element's outermost atom lies at a depth of 0.0 Å for Si and 0.7 Å for Ni", "note": "The lattice lengths are the unstrained crystal's, and the bare levels the strained film's.", "bare_work_function_eV": 4.7}, "fit": "9 cells of NiSi(001) on 2 of La₂SiO₅(10-1), with [010] along [101], in 145.3 Å² and 372 atoms; the film is strained by −2.1% and −3.0% in the plane and +3.4% along its normal", "values": {"electron_barrier_eV": 2.23, "hole_barrier_eV": 4.01, "work_of_separation_J_per_m2": 1.27, "shortest_distance_across_A": 1.71, "interface_dipole_eV": 1.74}, "standard_errors": {}, "definitions": {"electron_barrier_eV": "The substrate's conduction edge less the Fermi level.", "hole_barrier_eV": "The Fermi level less the substrate's valence edge.", "work_of_separation_J_per_m2": "The energy to part the interface into two relaxed slabs, with the film still strained.", "shortest_distance_across_A": "The shortest distance between an atom of the substrate and one of the film.", "interface_dipole_eV": "How far joining raises the film's levels against the substrate's, from where a common vacuum level puts them."}, "search": ["the learned potential PET-MAD, with D3's dispersion, relaxed 32 placings, and has a work of separation of 1.42 J/m² for this one", "La₂SiO₅ ends, before relaxing and in one cell of its face, in O₂, O₃ at 0.4 Å, La₂Si at 1.0 Å, La₂Si at 1.3 Å", "NiSi ends, before relaxing and in one cell of its face, in Si, Ni at 0.6 Å, Ni at 1.3 Å, Si at 1.9 Å"], "other_endings": [], "bonding": "shortest distance across 1.71 Å (Si–O, the film's atom first); contacts within 1.17 times their covalent radii and 0.7 Å of both atoms' shortest: Si–O 3.4 per nm² at 1.71–1.78 Å, Ni–O 1.4 per nm² at 2.14–2.16 Å, Ni–La 5.5 per nm² at 3.07–3.85 Å, Si–La 4.1 per nm² at 3.13–3.24 Å", "structure": {"cell_A": [[0.0, 9.682, 0.0], [-15.003, 0.0, 0.0], [0.0, 0.0, 46.08]], "symbols": "O O O O O La La Si Si La La O O O O O O O O O O La La Si Si La La O O O O O O O O O O La La Si Si La La O O O O O O O O O O La La Si Si La La O O O O O O O O O O La La Si Si La La O O O O O O O O O O La La Si Si La La O O O O O O O O O O La La Si Si La La O O O O O O O O O O La La Si Si La La O O O O O O O O O O La La Si Si La La O O O O O O O O O O La La Si Si La La O O O O O O O O O O La La Si Si La La O O O O O O O O O O La La Si Si La La O O O O O Si Ni Ni Si Si Ni Ni Si Si Ni Ni Si Si Ni Ni Si Si Ni Ni Si Si Ni Ni Si Si Ni Ni Si Si Ni Ni Si Si Ni Ni Si Si Ni Ni Si Si Ni Ni Si Si Ni Ni Si Si Ni Ni Si Si Ni Ni Si Si Ni Ni Si Si Ni Ni Si Si Ni Ni Si Si Ni Ni Si Si Ni Ni Si Si Ni Ni Si Si Ni Ni Si Si Ni Ni Si Si Ni Ni Si Si Ni Ni Si Si Ni Ni Si Si Ni Ni Si Si Ni Ni Si Si Ni Ni Si Si Ni Ni Si Si Ni Ni Si Si Ni Ni Si Si Ni Ni Si Si Ni Ni Si Si Ni Ni Si Si Ni Ni Si Si Ni Ni Si Si Ni Ni Si Si Ni Ni Si Si Ni Ni Si Si Ni Ni Si Si Ni Ni Si Si Ni Ni Si Si Ni Ni Si Si Ni Ni Si Si Ni Ni Si", "substrate_atoms": 192, "positions_from_the_learned_potential_A": [[-6.87, 5.78, 6.67], [-3.57, 2.33, 6.94], [-4.74, 9.48, 7.1], [-1.84, 4.46, 7.22], [-0.92, 9.47, 7.32], [-4.8, 4.43, 7.51], [-6.59, 8.07, 7.59], [-0.51, 5.23, 7.71], [-4.39, 1.22, 7.8], [-2.77, 8.19, 8.0], [-1.31, 2.09, 7.99], [-4.62, 6.65, 8.29], [-5.67, 2.0, 8.41], [-0.93, 6.59, 8.56], [-7.15, 4.16, 8.62], [-3.24, 0.77, 8.92], [-4.28, 4.27, 9.79], [-0.32, 0.87, 10.09], [-6.51, 8.15, 10.09], [-1.89, 2.99, 10.26], [-2.8, 7.98, 10.35], [-6.4, 2.95, 10.6], [-4.69, 6.58, 10.73], [-3.17, 3.73, 10.88], [-6.94, 9.49, 10.95], [-0.93, 6.62, 11.09], [-2.6, 0.58, 11.23], [-6.53, 5.25, 11.5], [-5.66, 0.55, 11.59], [-2.76, 5.08, 11.72], [-4.03, 2.67, 11.78], [-0.53, 8.92, 12.04], [-6.97, 2.81, 12.98], [-3.47, 9.06, 13.24], [-4.74, 6.65, 13.31], [-1.86, 1.49, 13.45], [-0.95, 6.49, 13.53], [-4.91, 1.5, 13.82], [-6.57, 5.1, 13.93], [-0.58, 2.26, 14.06], [-4.34, 8.0, 14.15], [-2.82, 5.16, 14.28], [-1.15, 8.77, 14.39], [-4.7, 3.77, 14.68], [-5.61, 8.77, 14.76], [-0.99, 3.61, 14.9], [-7.22, 1.21, 14.97], [-3.22, 7.45, 15.23], [-4.28, 1.35, 16.17], [-0.28, 7.59, 16.42], [-6.51, 5.19, 16.49], [-1.89, 0.03, 16.63], [-2.8, 5.03, 16.71], [-6.35, 0.03, 17.0], [-4.69, 3.64, 17.11], [-3.17, 0.79, 17.25], [-6.92, 6.54, 17.33], [-0.94, 3.7, 17.47], [-2.6, 7.3, 17.58], [-6.55, 2.31, 17.87], [-5.65, 7.31, 17.95], [-2.76, 2.14, 18.08], [-4.03, 9.42, 18.15], [-0.53, 5.98, 18.41], [-6.97, 9.56, 19.35], [-3.5, 6.13, 19.57], [-4.77, 3.73, 19.67], [-1.89, 8.28, 19.8], [-0.94, 3.54, 19.89], [-4.87, 8.27, 20.17], [-6.59, 2.17, 20.27], [-0.58, 8.99, 20.41], [-4.36, 5.09, 20.48], [-2.82, 2.23, 20.59], [-1.13, 5.8, 20.74], [-4.73, 0.89, 21.05], [-5.61, 5.86, 21.12], [-0.97, 0.65, 21.27], [-7.1, 8.03, 21.4], [-3.22, 4.55, 21.54], [-4.2, 8.2, 22.51], [-0.5, 4.62, 22.81], [-6.72, 2.11, 22.82], [-1.77, 6.97, 22.9], [-2.83, 2.1, 22.97], [-6.23, 6.68, 23.41], [-4.69, 0.82, 23.45], [-3.09, 7.59, 23.55], [-6.96, 3.54, 23.62], [-0.92, 0.78, 23.72], [-2.94, 4.34, 23.89], [-6.33, 8.97, 24.45], [-5.56, 4.31, 23.74], [-2.69, 8.93, 24.45], [-3.94, 6.54, 24.43], [-0.71, 2.98, 24.76], [-14.37, 5.78, 6.67], [-11.07, 2.33, 6.94], [-12.24, 9.48, 7.1], [-9.34, 4.46, 7.22], [-8.43, 9.47, 7.32], [-12.3, 4.43, 7.51], [-14.09, 8.07, 7.59], [-8.02, 5.23, 7.71], [-11.9, 1.22, 7.8], [-10.27, 8.19, 8.0], [-8.81, 2.09, 7.99], [-12.12, 6.65, 8.29], [-13.17, 2.0, 8.41], [-8.43, 6.59, 8.56], [-14.65, 4.16, 8.62], [-10.74, 0.77, 8.92], [-11.78, 4.27, 9.79], [-7.82, 0.87, 10.09], [-14.01, 8.15, 10.09], [-9.39, 2.99, 10.26], [-10.3, 7.98, 10.35], [-13.9, 2.95, 10.6], [-12.2, 6.58, 10.73], [-10.67, 3.73, 10.88], [-14.44, 9.49, 10.95], [-8.43, 6.62, 11.09], [-10.1, 0.58, 11.23], [-14.04, 5.25, 11.5], [-13.16, 0.55, 11.59], [-10.26, 5.08, 11.72], [-11.53, 2.67, 11.78], [-8.03, 8.92, 12.04], [-14.47, 2.81, 12.98], [-10.97, 9.06, 13.24], [-12.25, 6.65, 13.31], [-9.36, 1.49, 13.45], [-8.45, 6.49, 13.53], [-12.41, 1.5, 13.82], [-14.07, 5.1, 13.93], [-8.09, 2.26, 14.06], [-11.84, 8.0, 14.15], [-10.32, 5.16, 14.28], [-8.66, 8.77, 14.39], [-12.2, 3.77, 14.68], [-13.11, 8.77, 14.76], [-8.5, 3.61, 14.9], [-14.72, 1.21, 14.97], [-10.72, 7.45, 15.23], [-11.78, 1.35, 16.17], [-7.78, 7.59, 16.42], [-14.01, 5.19, 16.49], [-9.4, 0.03, 16.63], [-10.3, 5.03, 16.71], [-13.85, 0.03, 17.0], [-12.19, 3.64, 17.11], [-10.67, 0.79, 17.25], [-14.42, 6.54, 17.33], [-8.44, 3.7, 17.47], [-10.1, 7.3, 17.58], [-14.05, 2.31, 17.87], [-13.15, 7.31, 17.95], [-10.26, 2.14, 18.08], [-11.53, 9.42, 18.15], [-8.03, 5.98, 18.41], [-14.47, 9.56, 19.35], [-11.01, 6.09, 19.77], [-12.19, 3.67, 19.78], [-9.27, 8.15, 19.84], [-8.5, 3.58, 19.93], [-12.46, 8.15, 20.24], [-14.06, 2.16, 20.28], [-8.03, 8.97, 20.45], [-11.86, 5.02, 20.67], [-10.32, 2.18, 20.64], [-8.67, 5.83, 20.81], [-12.23, 0.76, 21.09], [-13.19, 5.71, 21.25], [-8.52, 0.62, 21.25], [-14.72, 7.87, 21.23], [-10.73, 4.49, 21.77], [-11.83, 7.85, 22.71], [-7.94, 4.64, 22.85], [-14.04, 2.37, 22.91], [-9.13, 7.5, 23.06], [-10.23, 1.85, 23.1], [-14.19, 6.81, 23.55], [-12.34, 0.65, 23.47], [-10.59, 7.54, 23.7], [-14.57, 3.68, 23.74], [-8.47, 0.47, 23.76], [-10.1, 3.95, 24.1], [-14.21, 9.06, 23.79], [-13.48, 4.58, 24.47], [-10.58, 8.88, 24.7], [-10.92, 6.21, 24.61], [-7.97, 3.01, 24.82], [-4.14, 9.03, 39.41], [-5.64, 7.41, 38.83], [-8.18, 7.41, 38.17], [-6.65, 9.03, 37.6], [-4.82, 7.41, 36.67], [-3.26, 9.03, 36.0], [-5.78, 9.03, 35.37], [-7.33, 7.41, 34.69], [-4.14, 9.02, 33.82], [-5.7, 7.41, 33.15], [-8.2, 7.41, 32.49], [-6.64, 9.03, 31.82], [-4.85, 7.43, 30.95], [-3.28, 9.02, 30.22], [-5.74, 9.03, 29.58], [-7.33, 7.42, 28.97], [-4.25, 9.06, 27.75], [-5.71, 7.3, 27.44], [-8.15, 7.61, 26.86], [-6.52, 9.07, 26.15], [-9.14, 9.03, 39.41], [-10.64, 7.41, 38.83], [-13.18, 7.41, 38.17], [-11.65, 9.03, 37.6], [-9.82, 7.41, 36.67], [-8.26, 9.03, 36.0], [-10.78, 9.03, 35.37], [-12.33, 7.41, 34.69], [-9.14, 9.02, 33.82], [-10.7, 7.41, 33.15], [-13.2, 7.41, 32.49], [-11.64, 9.03, 31.82], [-9.82, 7.37, 30.9], [-8.27, 9.05, 30.29], [-10.77, 9.07, 29.69], [-12.28, 7.39, 29.08], [-9.22, 9.19, 28.07], [-10.55, 7.42, 27.7], [-13.0, 7.53, 26.82], [-11.29, 8.97, 26.31], [-14.15, 9.03, 39.41], [-0.64, 7.41, 38.83], [-3.18, 7.41, 38.17], [-1.64, 9.03, 37.6], [-14.82, 7.41, 36.67], [-13.26, 9.03, 36.0], [-0.78, 9.03, 35.37], [-2.33, 7.41, 34.69], [-14.14, 9.02, 33.82], [-0.7, 7.41, 33.15], [-3.2, 7.41, 32.49], [-1.64, 9.03, 31.82], [-14.81, 7.43, 30.97], [-13.28, 9.05, 30.32], [-0.8, 9.03, 29.64], [-2.36, 7.43, 28.87], [-14.12, 8.96, 28.15], [-0.77, 7.7, 27.29], [-3.19, 7.08, 26.77], [-2.28, 9.03, 26.19], [-4.14, 2.57, 39.41], [-5.64, 0.96, 38.83], [-8.18, 0.96, 38.17], [-6.65, 2.57, 37.6], [-4.82, 0.96, 36.67], [-3.26, 2.57, 36.0], [-5.78, 2.57, 35.37], [-7.33, 0.96, 34.69], [-4.14, 2.57, 33.82], [-5.7, 0.96, 33.15], [-8.2, 0.96, 32.49], [-6.64, 2.57, 31.82], [-4.84, 0.93, 30.96], [-3.27, 2.5, 30.36], [-5.79, 2.6, 29.69], [-7.26, 0.98, 28.98], [-4.09, 2.66, 28.29], [-5.64, 1.15, 27.37], [-8.1, 0.89, 26.84], [-4.78, 2.75, 25.94], [-9.14, 2.57, 39.41], [-10.64, 0.96, 38.83], [-13.18, 0.96, 38.17], [-11.65, 2.57, 37.6], [-9.82, 0.96, 36.67], [-8.26, 2.57, 36.0], [-10.78, 2.57, 35.37], [-12.33, 0.96, 34.69], [-9.14, 2.57, 33.82], [-10.7, 0.96, 33.15], [-13.2, 0.96, 32.49], [-11.64, 2.57, 31.82], [-9.83, 1.01, 30.95], [-8.28, 2.6, 30.3], [-10.8, 2.65, 29.62], [-12.32, 0.98, 28.95], [-9.1, 2.51, 28.1], [-10.72, 1.17, 27.4], [-13.1, 0.64, 26.75], [-12.11, 2.52, 26.16], [-14.15, 2.57, 39.41], [-0.64, 0.96, 38.83], [-3.18, 0.96, 38.17], [-1.64, 2.57, 37.6], [-14.82, 0.96, 36.67], [-13.26, 2.57, 36.0], [-0.78, 2.57, 35.37], [-2.33, 0.96, 34.69], [-14.14, 2.57, 33.82], [-0.7, 0.96, 33.15], [-3.2, 0.96, 32.49], [-1.64, 2.57, 31.82], [-14.82, 0.96, 30.97], [-13.28, 2.62, 30.19], [-0.72, 2.49, 29.63], [-2.31, 0.93, 28.9], [-14.17, 2.42, 27.8], [-0.72, 0.69, 27.24], [-3.1, 1.35, 26.75], [-1.27, 2.72, 26.37], [-4.14, 5.8, 39.41], [-5.64, 4.19, 38.83], [-8.18, 4.19, 38.17], [-6.65, 5.8, 37.6], [-4.82, 4.19, 36.67], [-3.26, 5.8, 36.0], [-5.78, 5.8, 35.37], [-7.33, 4.19, 34.69], [-4.14, 5.8, 33.82], [-5.7, 4.18, 33.15], [-8.2, 4.18, 32.49], [-6.64, 5.8, 31.82], [-4.81, 4.2, 30.97], [-3.28, 5.87, 30.32], [-5.8, 5.77, 29.65], [-7.36, 4.17, 28.88], [-4.13, 5.68, 28.16], [-5.64, 4.19, 27.47], [-8.1, 3.87, 26.68], [-6.98, 5.76, 26.38], [-9.14, 5.8, 39.41], [-10.64, 4.19, 38.83], [-13.18, 4.19, 38.17], [-11.65, 5.8, 37.6], [-9.82, 4.19, 36.67], [-8.26, 5.8, 36.0], [-10.78, 5.8, 35.37], [-12.33, 4.19, 34.69], [-9.14, 5.8, 33.82], [-10.7, 4.18, 33.15], [-13.2, 4.18, 32.49], [-11.64, 5.8, 31.82], [-9.83, 4.18, 30.99], [-8.27, 5.76, 30.23], [-10.74, 5.68, 29.59], [-12.4, 4.21, 28.77], [-9.16, 5.65, 27.79], [-10.72, 4.0, 27.25], [-13.17, 4.52, 26.63], [-11.44, 5.99, 26.27], [-14.15, 5.8, 39.41], [-0.64, 4.19, 38.83], [-3.18, 4.19, 38.17], [-1.64, 5.8, 37.6], [-14.82, 4.19, 36.67], [-13.26, 5.8, 36.0], [-0.78, 5.8, 35.37], [-2.33, 4.19, 34.69], [-14.14, 5.8, 33.82], [-0.7, 4.18, 33.15], [-3.2, 4.18, 32.49], [-1.64, 5.8, 31.82], [-14.85, 4.18, 30.92], [-13.28, 5.74, 30.26], [-0.76, 5.89, 29.67], [-2.25, 4.19, 29.16], [-14.23, 6.06, 27.99], [-0.53, 4.23, 27.77], [-3.02, 4.1, 26.92], [-1.32, 5.75, 26.29]], "relaxed_positions_A": [[-6.87, 5.78, 6.67], [-3.57, 2.33, 6.94], [-4.74, 9.48, 7.1], [-1.84, 4.46, 7.22], [-0.92, 9.47, 7.32], [-4.8, 4.43, 7.51], [-6.59, 8.07, 7.59], [-0.51, 5.23, 7.71], [-4.39, 1.22, 7.8], [-2.77, 8.19, 8.0], [-1.31, 2.09, 7.99], [-4.62, 6.65, 8.29], [-5.67, 2.0, 8.41], [-0.93, 6.59, 8.56], [-7.15, 4.16, 8.62], [-3.24, 0.77, 8.92], [-4.28, 4.27, 9.79], [-0.32, 0.87, 10.09], [-6.51, 8.15, 10.09], [-1.89, 2.99, 10.26], [-2.8, 7.98, 10.35], [-6.4, 2.95, 10.6], [-4.69, 6.58, 10.73], [-3.17, 3.73, 10.88], [-6.94, 9.49, 10.95], [-0.93, 6.62, 11.09], [-2.6, 0.58, 11.23], [-6.53, 5.25, 11.5], [-5.66, 0.55, 11.59], [-2.76, 5.08, 11.72], [-4.03, 2.67, 11.78], [-0.53, 8.92, 12.04], [-6.97, 2.81, 12.98], [-3.47, 9.06, 13.24], [-4.74, 6.65, 13.31], [-1.86, 1.49, 13.45], [-0.95, 6.49, 13.53], [-4.91, 1.5, 13.82], [-6.57, 5.1, 13.93], [-0.58, 2.26, 14.06], [-4.34, 8.0, 14.15], [-2.82, 5.16, 14.28], [-1.15, 8.77, 14.39], [-4.7, 3.77, 14.68], [-5.61, 8.77, 14.76], [-0.99, 3.61, 14.9], [-7.22, 1.21, 14.97], [-3.22, 7.45, 15.23], [-4.28, 1.35, 16.17], [-0.28, 7.59, 16.42], [-6.51, 5.19, 16.49], [-1.89, 0.03, 16.63], [-2.8, 5.03, 16.71], [-6.35, 0.03, 17.0], [-4.69, 3.64, 17.11], [-3.17, 0.79, 17.25], [-6.92, 6.54, 17.33], [-0.94, 3.7, 17.47], [-2.6, 7.3, 17.58], [-6.55, 2.31, 17.87], [-5.65, 7.31, 17.95], [-2.76, 2.14, 18.08], [-4.03, 9.42, 18.15], [-0.53, 5.98, 18.41], [-6.97, 9.56, 19.35], [-3.49, 6.13, 19.57], [-4.78, 3.73, 19.66], [-1.9, 8.28, 19.79], [-0.93, 3.53, 19.88], [-4.88, 8.26, 20.18], [-6.59, 2.16, 20.28], [-0.59, 8.98, 20.4], [-4.36, 5.09, 20.47], [-2.83, 2.23, 20.6], [-1.15, 5.81, 20.76], [-4.72, 0.88, 21.05], [-5.62, 5.88, 21.1], [-0.98, 0.65, 21.26], [-7.11, 8.0, 21.38], [-3.24, 4.54, 21.54], [-4.21, 8.2, 22.52], [-0.49, 4.62, 22.81], [-6.69, 2.14, 22.82], [-1.78, 6.97, 22.89], [-2.84, 2.08, 22.96], [-6.25, 6.7, 23.4], [-4.68, 0.8, 23.46], [-3.1, 7.58, 23.55], [-6.96, 3.57, 23.59], [-0.91, 0.77, 23.7], [-2.97, 4.34, 23.91], [-6.35, 8.99, 24.51], [-5.57, 4.39, 23.72], [-2.68, 8.91, 24.47], [-3.95, 6.53, 24.43], [-0.75, 2.97, 24.78], [-14.37, 5.78, 6.67], [-11.07, 2.33, 6.94], [-12.24, 9.48, 7.1], [-9.34, 4.46, 7.22], [-8.43, 9.47, 7.32], [-12.3, 4.43, 7.51], [-14.09, 8.07, 7.59], [-8.02, 5.23, 7.71], [-11.9, 1.22, 7.8], [-10.27, 8.19, 8.0], [-8.81, 2.09, 7.99], [-12.12, 6.65, 8.29], [-13.17, 2.0, 8.41], [-8.43, 6.59, 8.56], [-14.65, 4.16, 8.62], [-10.74, 0.77, 8.92], [-11.78, 4.27, 9.79], [-7.82, 0.87, 10.09], [-14.01, 8.15, 10.09], [-9.39, 2.99, 10.26], [-10.3, 7.98, 10.35], [-13.9, 2.95, 10.6], [-12.2, 6.58, 10.73], [-10.67, 3.73, 10.88], [-14.44, 9.49, 10.95], [-8.43, 6.62, 11.09], [-10.1, 0.58, 11.23], [-14.04, 5.25, 11.5], [-13.16, 0.55, 11.59], [-10.26, 5.08, 11.72], [-11.53, 2.67, 11.78], [-8.03, 8.92, 12.04], [-14.47, 2.81, 12.98], [-10.97, 9.06, 13.24], [-12.25, 6.65, 13.31], [-9.36, 1.49, 13.45], [-8.45, 6.49, 13.53], [-12.41, 1.5, 13.82], [-14.07, 5.1, 13.93], [-8.09, 2.26, 14.06], [-11.84, 8.0, 14.15], [-10.32, 5.16, 14.28], [-8.66, 8.77, 14.39], [-12.2, 3.77, 14.68], [-13.11, 8.77, 14.76], [-8.5, 3.61, 14.9], [-14.72, 1.21, 14.97], [-10.72, 7.45, 15.23], [-11.78, 1.35, 16.17], [-7.78, 7.59, 16.42], [-14.01, 5.19, 16.49], [-9.4, 0.03, 16.63], [-10.3, 5.03, 16.71], [-13.85, 0.03, 17.0], [-12.19, 3.64, 17.11], [-10.67, 0.79, 17.25], [-14.42, 6.54, 17.33], [-8.44, 3.7, 17.47], [-10.1, 7.3, 17.58], [-14.05, 2.31, 17.87], [-13.15, 7.31, 17.95], [-10.26, 2.14, 18.08], [-11.53, 9.42, 18.15], [-8.03, 5.98, 18.41], [-14.47, 9.56, 19.35], [-11.01, 6.11, 19.74], [-12.21, 3.69, 19.76], [-9.29, 8.17, 19.84], [-8.49, 3.57, 19.9], [-12.46, 8.17, 20.25], [-14.07, 2.16, 20.3], [-8.05, 8.98, 20.45], [-11.86, 5.03, 20.65], [-10.31, 2.19, 20.66], [-8.67, 5.84, 20.8], [-12.22, 0.79, 21.09], [-13.17, 5.74, 21.26], [-8.51, 0.63, 21.28], [-14.72, 7.86, 21.2], [-10.73, 4.5, 21.75], [-11.78, 7.89, 22.69], [-7.94, 4.63, 22.79], [-14.06, 2.37, 22.93], [-9.11, 7.37, 23.09], [-10.22, 1.89, 23.08], [-14.09, 6.81, 23.52], [-12.32, 0.65, 23.48], [-10.56, 7.54, 23.71], [-14.6, 3.67, 23.76], [-8.45, 0.59, 23.84], [-10.09, 3.99, 24.09], [-14.2, 9.06, 23.71], [-13.52, 4.57, 24.54], [-10.54, 8.89, 24.72], [-11.03, 6.24, 24.62], [-7.98, 3.04, 24.79], [-4.13, 9.03, 39.48], [-5.62, 7.42, 38.9], [-8.16, 7.42, 38.24], [-6.63, 9.03, 37.67], [-4.8, 7.42, 36.73], [-3.25, 9.03, 36.07], [-5.76, 9.03, 35.44], [-7.31, 7.42, 34.76], [-4.12, 9.03, 33.89], [-5.68, 7.41, 33.22], [-8.18, 7.42, 32.56], [-6.62, 9.03, 31.89], [-4.84, 7.44, 30.99], [-3.24, 9.0, 30.29], [-5.72, 9.06, 29.64], [-7.31, 7.41, 29.04], [-4.27, 9.1, 27.76], [-5.7, 7.34, 27.52], [-8.15, 7.61, 26.95], [-6.51, 9.09, 26.22], [-9.13, 9.03, 39.48], [-10.62, 7.42, 38.9], [-13.17, 7.42, 38.24], [-11.63, 9.03, 37.67], [-9.8, 7.42, 36.73], [-8.25, 9.03, 36.07], [-10.76, 9.03, 35.44], [-12.31, 7.42, 34.76], [-9.13, 9.03, 33.89], [-10.68, 7.41, 33.22], [-13.18, 7.42, 32.56], [-11.63, 9.03, 31.89], [-9.82, 7.37, 30.96], [-8.26, 9.01, 30.37], [-10.79, 9.07, 29.75], [-12.31, 7.37, 29.13], [-9.24, 9.15, 28.16], [-10.6, 7.43, 27.72], [-13.0, 7.55, 26.89], [-11.29, 9.01, 26.32], [-14.13, 9.03, 39.48], [-0.62, 7.42, 38.9], [-3.16, 7.42, 38.24], [-1.63, 9.03, 37.67], [-14.8, 7.42, 36.73], [-13.25, 9.03, 36.07], [-0.76, 9.03, 35.44], [-2.31, 7.42, 34.76], [-14.13, 9.03, 33.89], [-0.68, 7.41, 33.22], [-3.18, 7.42, 32.56], [-1.62, 9.03, 31.89], [-14.79, 7.41, 31.02], [-13.27, 9.05, 30.4], [-0.78, 9.03, 29.7], [-2.34, 7.42, 28.92], [-14.11, 8.97, 28.22], [-0.79, 7.73, 27.31], [-3.22, 7.15, 26.85], [-2.3, 9.07, 26.2], [-4.13, 2.58, 39.48], [-5.62, 0.96, 38.9], [-8.16, 0.96, 38.24], [-6.63, 2.58, 37.67], [-4.8, 0.96, 36.73], [-3.25, 2.58, 36.07], [-5.76, 2.58, 35.44], [-7.31, 0.96, 34.76], [-4.12, 2.57, 33.89], [-5.68, 0.96, 33.22], [-8.18, 0.96, 32.56], [-6.62, 2.58, 31.89], [-4.82, 0.93, 31.02], [-3.26, 2.52, 30.45], [-5.79, 2.6, 29.75], [-7.28, 0.97, 29.06], [-4.09, 2.63, 28.36], [-5.67, 1.18, 27.46], [-8.13, 0.84, 26.94], [-4.8, 2.69, 25.94], [-9.13, 2.58, 39.48], [-10.62, 0.96, 38.9], [-13.17, 0.96, 38.24], [-11.63, 2.58, 37.67], [-9.8, 0.96, 36.73], [-8.25, 2.58, 36.07], [-10.76, 2.58, 35.44], [-12.31, 0.96, 34.76], [-9.13, 2.57, 33.89], [-10.68, 0.96, 33.22], [-13.18, 0.96, 32.56], [-11.63, 2.58, 31.89], [-9.81, 1.0, 31.0], [-8.27, 2.63, 30.37], [-10.78, 2.65, 29.67], [-12.35, 1.0, 29.01], [-9.08, 2.51, 28.15], [-10.72, 1.17, 27.47], [-13.11, 0.67, 26.81], [-12.05, 2.48, 26.1], [-14.13, 2.58, 39.48], [-0.62, 0.96, 38.9], [-3.16, 0.96, 38.24], [-1.63, 2.58, 37.67], [-14.8, 0.96, 36.73], [-13.25, 2.58, 36.07], [-0.76, 2.58, 35.44], [-2.31, 0.96, 34.76], [-14.13, 2.57, 33.89], [-0.68, 0.96, 33.22], [-3.18, 0.96, 32.56], [-1.62, 2.58, 31.89], [-14.8, 0.98, 31.02], [-13.24, 2.67, 30.27], [-0.7, 2.51, 29.7], [-2.28, 0.95, 28.97], [-14.18, 2.44, 27.82], [-0.7, 0.67, 27.26], [-3.1, 1.36, 26.82], [-1.27, 2.7, 26.4], [-4.13, 5.8, 39.48], [-5.62, 4.19, 38.9], [-8.16, 4.19, 38.24], [-6.63, 5.8, 37.67], [-4.8, 4.19, 36.73], [-3.25, 5.8, 36.07], [-5.76, 5.8, 35.44], [-7.31, 4.19, 34.76], [-4.12, 5.8, 33.89], [-5.68, 4.19, 33.22], [-8.18, 4.19, 32.56], [-6.62, 5.8, 31.89], [-4.8, 4.2, 31.03], [-3.26, 5.88, 30.38], [-5.79, 5.76, 29.69], [-7.36, 4.18, 28.92], [-4.14, 5.66, 28.18], [-5.65, 4.12, 27.51], [-8.12, 3.93, 26.74], [-6.89, 5.76, 26.43], [-9.13, 5.8, 39.48], [-10.62, 4.19, 38.9], [-13.17, 4.19, 38.24], [-11.63, 5.8, 37.67], [-9.8, 4.19, 36.73], [-8.25, 5.8, 36.07], [-10.76, 5.8, 35.44], [-12.31, 4.19, 34.76], [-9.13, 5.8, 33.89], [-10.68, 4.19, 33.22], [-13.18, 4.19, 32.56], [-11.63, 5.8, 31.89], [-9.83, 4.2, 31.04], [-8.25, 5.76, 30.31], [-10.73, 5.69, 29.64], [-12.37, 4.2, 28.8], [-9.19, 5.68, 27.81], [-10.71, 3.98, 27.26], [-13.16, 4.49, 26.66], [-11.45, 5.99, 26.3], [-14.13, 5.8, 39.48], [-0.62, 4.19, 38.9], [-3.16, 4.19, 38.24], [-1.63, 5.8, 37.67], [-14.8, 4.19, 36.73], [-13.25, 5.8, 36.07], [-0.76, 5.8, 35.44], [-2.31, 4.19, 34.76], [-14.13, 5.8, 33.89], [-0.68, 4.19, 33.22], [-3.18, 4.19, 32.56], [-1.62, 5.8, 31.89], [-14.85, 4.18, 31.0], [-13.25, 5.69, 30.32], [-0.74, 5.88, 29.72], [-2.26, 4.19, 29.19], [-14.26, 6.06, 27.98], [-0.55, 4.23, 27.79], [-3.04, 4.05, 26.97], [-1.39, 5.76, 26.34]], "largest_force_eV_per_A": 0.027}, "notes_on_the_results": {"warnings": ["The joined cell has rearranged, moving an atom of Si in NiSi by 1.8 Å, and another search could end elsewhere."]}, "run_times": ["structure search with the learned potential PET-MAD and D3 (372 atoms): 1,775 s on 16 vCPUs (AMD EPYC).", "r²SCAN+rVV10 potentials and edges of a bulk crystal in our DFT code (32 atoms): 19 s on 16 vCPUs (Intel Xeon).", "HSE06 band edges of a bulk crystal in our DFT code (32 atoms): 12 s on 60 vCPUs (AMD EPYC).", "r²SCAN+rVV10 relaxation of a slab in our DFT code, 4 runs (180 to 372 atoms): 475 to 4,245 s each on 16 vCPUs (Intel Xeon).", "r²SCAN+rVV10 single point of a slab in our DFT code (372 atoms): 563 s on 60 vCPUs (AMD EPYC).", "r²SCAN+rVV10 single point of a slab in our DFT code, 2 runs (180 to 192 atoms): 250 to 433 s each on 16 vCPUs (Intel Xeon)."]}